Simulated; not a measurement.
{"series": "Local modes of La_Hf–N_O(+2) across hosts", "what_changes": "the host", "about": "These values are gathered from the members' own records, and the series may have further members that aren't given here. A pair of members is compared in the methods that have both. The methods disagree on it if two put it in opposite orders, each by more than any stated margin, and it's otherwise too close to tell if one is within that margin. Signs are counted likewise. A percentage is null where the mean size is within the margin. Agreement between methods doesn't show that they're right.", "quantities": [{"quantity": "the harmonic wavenumber of the highest local vibrational mode of the defect's light atoms and their neighbours, in cm⁻¹", "methods_and_checks": ["Plane-wave PAW DFT in VASP, by finite displacements, in cells of 64 to 224 sites. Each method relaxes the defect itself, on one fixed lattice. A mode counts as local only outside the host's phonon bands, so a defect with none may still vibrate faster than one whose mode lies in a gap between them. Another method's value is for the mode that is highest in r²SCAN, though it may not be that method's own highest. It's r²SCAN's value times their ratio, which may be from a smaller cell or fewer k-points. A small v is a vacancy. For modes of heavier atoms, r²SCAN passed a check against 45 measured lines in semiconductors, with none in an oxide. It found no mode for one. Its harmonic values of the rest were 2.0% off on average and 9% at worst, and its changes between defects in one host were 8% off, with the right sign in 269 of the 270 that were over 3%. HSE06 was about 2% off, and PBEsol and RPBE 3 to 4% too low."], "members": [{"member": "Hf₀.₅Zr₀.₅O₂ in hafnia's polar orthorhombic form, with Hf and Zr in alternate (001) planes", "note": "In r²SCAN it lies 23% above the host's phonon bands. The light atom with the largest share is N (55%), which is nearest to O at 1.44 Å and O at 1.45 Å.", "r²SCAN": 967.0, "HSE06": 1021.0, "PBEsol": 956.0, "RPBE": 937.0}, {"member": "polar orthorhombic HfO₂", "note": "In r²SCAN it lies 19% above the host's phonon bands. The light atom with the largest share is N (59%), which is nearest to O at 1.45 Å and O at 1.48 Å.", "r²SCAN": 934.0, "HSE06": 996.0, "PBEsol": 914.0, "RPBE": 907.0}], "agreement": {"margin": 10.0, "all methods": {"on_each_member's_sign": {"agree": 2, "disagree": 0}, "on_each_pair's_order": {"agree": 1, "disagree": 0}}, "HSE06 against r²SCAN": {"on_each_member's_sign": {"agree": 2, "disagree": 0}, "on_each_pair's_order": {"agree": 1, "disagree": 0}, "mean_difference": 58.0, "mean_absolute_difference_as_percent_of_the_mean_size": 6.1, "mean_absolute_difference_in_changes_between_members_as_percent_of_their_mean_size": 24.2}, "PBEsol against r²SCAN": {"on_each_member's_sign": {"agree": 2, "disagree": 0}, "on_each_pair's_order": {"agree": 1, "disagree": 0}, "mean_difference": -15.5, "mean_absolute_difference_as_percent_of_the_mean_size": 1.6, "mean_absolute_difference_in_changes_between_members_as_percent_of_their_mean_size": 27.3}, "RPBE against r²SCAN": {"on_each_member's_sign": {"agree": 2, "disagree": 0}, "on_each_pair's_order": {"agree": 1, "disagree": 0}, "mean_difference": -28.5, "mean_absolute_difference_as_percent_of_the_mean_size": 3.0, "mean_absolute_difference_in_changes_between_members_as_percent_of_their_mean_size": 9.1}}}]}